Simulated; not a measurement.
{"series": "Adsorption of C6H6 on α-Al₂O₃(0001)", "what_changes": "how the surface is ended", "about": "These values are gathered from the members' own records, and the series may have further members that aren't given here. A pair of members is compared in the methods that have both. The methods disagree on it if two put it in opposite orders, each by more than any stated margin, and it's otherwise too close to tell if one is within that margin. Signs are counted likewise. A percentage is null where the mean size is within the margin. Agreement between methods doesn't show that they're right.", "quantities": [{"quantity": "adsorption energy, in eV", "methods_and_checks": ["Plane-wave PAW DFT, with one adsorbate in a periodic slab's cell. A learned potential proposed the poses, r²SCAN+rVV10 relaxed the best, and the other functionals took its lowest structure, which they relaxed again on metals and left as it was elsewhere, so another form may be lower in them. Each value is for the lowest structure found in which the adsorbate stays whole, counted from the clean slab and the free adsorbate, and is negative for binding. A member that reacted in every start, or in effect in its lowest structure, is missing. Reactions weren't searched for and no barrier was calculated, so a member with no remark on a lower product may be only metastable too. Members can also differ in their cell, as each one's coverage shows, and unlike surfaces in their slab's thickness and in how fully they're ended."], "members": [{"member": "bare α-Al₂O₃(0001)", "note": "0.7 per nm²; C bonded to the surface's Al at 2.28 Å", "r²SCAN+rVV10": -1.01, "rev-vdW-DF2": -0.87, "RPBE-D3": -0.91, "HSE06-D3": -1.15, "ωB97M-V": -1.05}, {"member": "fluorinated α-Al₂O₃(0001), with 15.3 bridging F per nm²", "note": "0.7 per nm²; no bond to the surface; its class is unchecked against measurements", "r²SCAN+rVV10": -0.38, "rev-vdW-DF2": -0.31, "RPBE-D3": -0.35, "HSE06-D3": -0.45, "ωB97M-V": -0.41}, {"member": "hydroxylated α-Al₂O₃(0001), with 15.3 bridging OH per nm²", "note": "0.7 per nm²; no bond to the surface; its class is unchecked against measurements", "r²SCAN+rVV10": -0.48, "rev-vdW-DF2": -0.42, "RPBE-D3": -0.53, "HSE06-D3": -0.56, "ωB97M-V": -0.53}], "agreement": {"margin": 0.05, "all methods": {"on_each_member's_sign": {"agree": 3, "disagree": 0}, "on_each_pair's_order": {"agree": 3, "disagree": 0}}, "rev-vdW-DF2 against r²SCAN+rVV10": {"on_each_member's_sign": {"agree": 3, "disagree": 0}, "on_each_pair's_order": {"agree": 3, "disagree": 0}, "mean_difference": 0.09, "mean_absolute_difference_as_percent_of_the_mean_size": 14.4, "mean_absolute_difference_in_changes_between_members_as_percent_of_their_mean_size": 12.7}, "RPBE-D3 against r²SCAN+rVV10": {"on_each_member's_sign": {"agree": 3, "disagree": 0}, "on_each_pair's_order": {"agree": 3, "disagree": 0}, "mean_difference": 0.0267, "mean_absolute_difference_as_percent_of_the_mean_size": 9.6, "mean_absolute_difference_in_changes_between_members_as_percent_of_their_mean_size": 23.8}, "HSE06-D3 against r²SCAN+rVV10": {"on_each_member's_sign": {"agree": 3, "disagree": 0}, "on_each_pair's_order": {"agree": 3, "disagree": 0}, "mean_difference": -0.0967, "mean_absolute_difference_as_percent_of_the_mean_size": 15.5, "mean_absolute_difference_in_changes_between_members_as_percent_of_their_mean_size": 11.1}, "ωB97M-V against r²SCAN+rVV10": {"on_each_member's_sign": {"agree": 3, "disagree": 0}, "on_each_pair's_order": {"agree": 3, "disagree": 0}, "mean_difference": -0.04, "mean_absolute_difference_as_percent_of_the_mean_size": 6.4, "mean_absolute_difference_in_changes_between_members_as_percent_of_their_mean_size": 3.2}}}]}